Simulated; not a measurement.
{"reaction": "WF6 + N2H4 → W(NH2NH)F5 + HF", "what": "Protolysis in the gas: the NH2NH of N2H4 takes the place of F on W, and that leaves with its H.", "about": "One reaction of two uncharged molecules in the gas. The first is a precursor for atomic layer or chemical vapour deposition, a fragment of one or the product of its earlier exchanges, and the other a co-reactant, etchant, by-product or radical that it may meet. Such reactions run where doses overlap, and are only analogues of those on a surface. The reaction was listed by rule, so the same pair may react faster in another way, and its molecules may never have been made. Each is taken as a monomer, though some, such as BH3 and many of Al's, dimerise. Formulas show which atoms are joined, and no multiple bonds.", "method": {"program": "PySCF 2.15.1, in Gaussian basis sets with density fitting. Elements beyond Kr have scalar-relativistic core potentials, and lighter ones no relativity.", "search": "The learned potential OrbMol-v2 searched each molecule's shapes, conformers and spins. It sought the path from random guesses with the bonds half made, and by drawing the free molecules together, and followed each saddle down on both sides. Isomers of one complex are taken to interconvert freely.", "structures": "The lowest few forms of each molecule and the lowest path's saddles were relaxed in ωB97X-D3(BJ), in def2-TZVP with def2-SVP on C and H. So were that path's intermediates, and the reactants' complex and the deepest one where the potential binds them by over 34 kJ/mol, in one whole spin. That functional also gave the harmonic vibrations (by finite differences), the dipoles, the Mayer bond orders and the Hirshfeld charges, whose free atoms are spherical, spin-restricted Hartree–Fock ones.", "energies": "Single points on those structures in def2-TZVPD, with no counterpoise correction. ωB97M-V is the main method, and each molecule has the spin that is lowest in it. Open shells are unrestricted, and so is a singlet saddle, pair's complex or molecule with a partly filled d shell, where ωB97X-D3(BJ) finds that lower. Those states were tested for stability only in that functional, from which the others start. The d⁰ molecules of Cr, Ru and Os were tested too, unless a doubt says otherwise, but are taken as open shells only where all four functionals prefer that by 8 kJ/mol or more, since exact exchange favours it. Other singlet molecules are restricted and untested. r²SCAN has no exact exchange, and usually puts barriers too low. Spin–orbit coupling is left out, but for the levels of free O, OH and halogen atoms, which are from separate first-order PBE0 runs in our DFT code.", "CCSD(T)": "On restricted Hartree–Fock orbitals with a frozen core, in def2-TZVPP, plus MP2's change on going to def2-QZVPP. It isn't extrapolated to a complete basis. Transition metals' outer s and p shells, and the d shells of Ga to Br and In to I, are correlated in these valence bases with no counterpoise correction, which overbinds their saddles and complexes (by up to 26 kJ/mol, or 39%, in a few tests in MP2).", "thermal_terms": "Ideal gases at 1 bar, of rigid rotors with unscaled harmonic vibrations, each in one conformer. The entropy of modes under about 100 cm⁻¹ is damped by Grimme's formula. All the methods share these terms.", "rates": "Transition-state theory from the free reactants over each saddle, with Eckart's tunnelling. That is in series with their meeting, as hard spheres 5 Å across, and with the products' parting, by detailed balance with such a meeting (or for a single product, with its falling apart at kT/h). They're forward rates, in the limit of high pressure, with any complex in a steady state. An error of 10 kJ/mol changes one eightfold at 300 °C. The shared entropies' error can be tenfold too, and isn't in the spread."}, "known_errors": ["Against measurements on small molecules, ωB97M-V missed three of our five marks. Its reaction enthalpies are off by 7 kJ/mol on average (8%) in 27 cases with no transition metal, which passed, and by 20 (24%) in 14 with one, which missed. Its 16 rates of abstraction are off threefold on average, which passed. Its 12 other rates are off twentyfold, and their changes between like cases by 106%, which missed. The worst are its only two of transition metals: Ti(NMe2)4 with NH3 is ten million times too slow, for no known reason, and Fe(CO)4 with H2, which changes spin, 20,000 times too fast. Its 20 activation energies are off by 7 kJ/mol (42%), which missed. In that order CCSD(T), which lacks that Ti case, is off by 6%, 16%, elevenfold, eightfold and 21%. Four more cases have no calculated rate. Nearly all the rates are of silanes and germanes, and none is of Mo, W, Ru, Rh or Ir, nor of an exchange between centres, a silylation, an addition to an oxo or a transfer of O.", "In 47 random cases with a rate, most of them small, a separate search from other random starts gave one over ten times higher in 1 (2%), by 300,000 times, and over ten times lower in 2.", "DFT refines only the potential's lowest saddle for a stage, unless that fails. "], "molecules": {"WF6": {"spin": "singlet", "reacting_bonds": ["W–F 1.84 Å, order 1.09"], "charges_e": ["W +0.99"], "dipole_D": 0.0, "symmetry_number": 24}, "N2H4": {"spin": "singlet", "reacting_bonds": ["H–N 1.02 Å, order 0.99"], "dipole_D": 2.04, "symmetry_number": 2}, "W(NH2NH)F5": {"spin": "singlet", "reacting_bonds": ["W–N 1.98 Å, order 1.02; summed over that group's 2 donor atoms, 1.60"], "charges_e": ["W +0.84"], "dipole_D": 6.74, "symmetry_number": 1}, "HF": {"spin": "singlet", "reacting_bonds": ["H–F 0.93 Å, order 0.97"], "dipole_D": 1.9, "symmetry_number": 1}}, "reaction_enthalpy_at_298_K_kJ_mol": {"ωB97M-V": 10.3, "PW6B95-D3(BJ)": 2.9, "PBE0-D3(BJ)": 4.9, "r²SCAN-D4": 15.5, "CCSD(T)": -3.4, "range": "18.9 kJ/mol, of values near zero", "signs": "differ"}, "of_which_zero_point_kJ_mol": -6.1, "reaction_entropy_at_298_K_J_mol_K": -6.8, "ωB97M-V_reaction_free_energy_at_1_bar_kJ_mol": {"100 °C": 12.9, "200 °C": 13.5, "300 °C": 13.8, "400 °C": 14.0}, "paths": [{"whole_spin": "singlet", "tries": 264, "path": "The lowest found. A lower one may exist.", "stages": [{"saddle_between": "the reactants' complex and the products' complex, by descents in DFT", "imaginary_mode_cm-1": "169i", "enthalpy_over_the_free_reactants_at_298_K_kJ_mol": {"ωB97M-V": 72.8, "PW6B95-D3(BJ)": 67.5, "PBE0-D3(BJ)": 65.0, "r²SCAN-D4": 58.7, "CCSD(T)": 65.7, "range": "14.1 kJ/mol, 21% of their mean size", "signs": "agree"}, "of_which_zero_point_kJ_mol": 2.5, "entropy_at_298_K_J_mol_K": -158.5, "parting": ["W–F 2.52 Å, order 0.24", "H–N 1.55 Å, order 0.20"], "forming": ["W–N 2.06 Å, order 0.97; summed over that group's 2 donor atoms, 1.06", "H–F 1.00 Å, order 0.77"], "charge_on_the_first_reactants_atoms_e": -0.13, "structure_Å": "W 0.00 0.00 0.00; F 1.37 -0.50 1.13; F 0.34 1.95 1.56; F -1.25 -0.04 1.36; F -1.09 1.33 -0.67; F 0.21 -0.37 -1.82; F -0.35 -1.81 -0.08; N 1.51 1.33 -0.45; H 1.02 2.05 0.83; H 2.43 0.95 -0.27; N 1.52 2.06 -1.66; H 1.31 1.44 -2.44; H 0.79 2.76 -1.61"}], "lowest_complexes_found": [{"what": "the reactants' complex", "enthalpy_over_the_free_reactants_at_298_K_kJ_mol": {"ωB97M-V": -60.0, "PW6B95-D3(BJ)": -64.2, "PBE0-D3(BJ)": -60.7, "r²SCAN-D4": -68.9, "range": "8.9 kJ/mol, 14% of their mean size", "signs": "agree"}, "entropy_at_298_K_J_mol_K": -160.1, "parting": ["W–F 1.88 Å, order 0.99", "H–N 1.02 Å, order 0.94"], "forming": ["W–N 2.28 Å, order 0.56; summed over that group's 2 donor atoms, 0.62", "H–F 2.22 Å, order 0.00"], "charge_on_the_first_reactants_atoms_e": -0.3}]}], "rates": {"°C": [100, 200, 300, 400], "log10_rate_constant_cm3_per_molecule_and_s": {"ωB97M-V": [-24.9, -22.6, -21.0, -19.9], "PW6B95-D3(BJ)": [-24.2, -22.0, -20.5, -19.5], "PBE0-D3(BJ)": [-23.8, -21.7, -20.3, -19.3], "r²SCAN-D4": [-22.9, -21.0, -19.7, -18.8], "CCSD(T)": [-23.9, -21.8, -20.4, -19.3], "range": [2.0, 1.6, 1.3, 1.1]}, "ωB97M-V_log10_chance_per_collision": [-15.5, -13.2, -11.7, -10.6], "ωB97M-V_limited_at_300_°C_by": "a saddle", "ωB97M-V_tunnelling_factor_at_the_highest_saddle": [1.0, 1.0, 1.0, 1.0]}, "run_times": ["search over shapes, conformers and spins, with the learned potential OrbMol-v2, 4 runs (2 to 11 atoms): 12 to 34 s each on 4 vCPUs (AMD EPYC, Intel Xeon).", "ωB97X-D3(BJ) relaxations and vibrations, and single points in four functionals, in PySCF, 2 runs (7 to 11 atoms): 278 to 938 s each on 8 vCPUs (AMD EPYC).", "ωB97X-D3(BJ) relaxations and vibrations, and single points in four functionals, in PySCF, 2 runs (2 to 6 atoms): 10 to 35 s each on 4 vCPUs (AMD EPYC).", "search for a reaction's path, with the learned potential OrbMol-v2, 2 runs (13 atoms): 410 to 437 s each on 16 vCPUs (AMD EPYC, Intel Xeon).", "ωB97X-D3(BJ) saddle search and vibrations, and single points in four functionals, in PySCF (13 atoms): 4,329 s on 16 vCPUs (Intel Xeon).", "ωB97X-D3(BJ) relaxation of a complex, its vibrations, and single points in four functionals, in PySCF (13 atoms): 863 s on 16 vCPUs (AMD EPYC).", "CCSD(T) in a triple-zeta basis, and MP2 in that and a quadruple-zeta one, in PySCF (13 atoms): 3,059 s on 32 vCPUs (AMD EPYC).", "CCSD(T) in a triple-zeta basis, and MP2 in that and a quadruple-zeta one, in PySCF, 2 runs (7 to 11 atoms): 630 to 2,459 s each on 16 vCPUs (AMD EPYC).", "CCSD(T) in a triple-zeta basis, and MP2 in that and a quadruple-zeta one, in PySCF, 2 runs (2 to 6 atoms): 4 to 22 s each on 4 vCPUs (AMD EPYC)."]}